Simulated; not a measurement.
{"series": "The size of Ti on a site of Zn in crystals with a gap, at the charge 0", "what_changes": "the host", "about": "These values are gathered from the members' own records, and the series may have further members that aren't given here. A pair of members is compared in the methods that have both. The methods disagree on it if two put it in opposite orders, each by more than any stated margin, and it's otherwise too close to tell if one is within that margin. Signs are counted likewise. A percentage is null where the mean size is within the margin. Agreement between methods doesn't show that they're right.", "quantities": [{"quantity": "the relaxation volume, in Å³", "methods_and_checks": ["Plane-wave PAW DFT, from supercells' stresses, with each method on its own lattice. Against measurements, and as a share of their mean size, HSE06 missed the volumes of 12 dopants in Si, Ge, GaAs and diamond by 20% on average, the pressure shifts of 16 levels in Si, Ge, GaAs and InP by 19%, and the traceless dipoles of 6 defects in Si and diamond by 26%, with every clear sign right. Most of those levels' shifts are largely the band's own. No other host was checked, and so no oxide or nitride."], "members": [{"member": "zinc-blende ZnS", "HSE06": 7.6, "DD-r²SCAN": 8.1, "r²SCAN": 7.4}, {"member": "zinc-blende ZnSe", "HSE06": 8.7, "DD-r²SCAN": 9.2, "r²SCAN": 8.5}, {"member": "zinc-blende ZnTe", "HSE06": 11.1, "DD-r²SCAN": 11.5, "r²SCAN": 10.6}], "agreement": {"margin": 0.7, "all methods": {"on_each_member's_sign": {"agree": 3, "disagree": 0}, "on_each_pair's_order": {"agree": 3, "disagree": 0}}, "DD-r²SCAN against HSE06": {"on_each_member's_sign": {"agree": 3, "disagree": 0}, "on_each_pair's_order": {"agree": 3, "disagree": 0}, "mean_difference": 0.467, "mean_absolute_difference_as_percent_of_the_mean_size": 5.1, "mean_absolute_difference_in_changes_between_members_as_percent_of_their_mean_size": 2.9}, "r²SCAN against HSE06": {"on_each_member's_sign": {"agree": 3, "disagree": 0}, "on_each_pair's_order": {"agree": 3, "disagree": 0}, "mean_difference": -0.3, "mean_absolute_difference_as_percent_of_the_mean_size": 3.3, "mean_absolute_difference_in_changes_between_members_as_percent_of_their_mean_size": 8.6}}}]}